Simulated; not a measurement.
{"property": "nucleation of a metal on a surface: a small cluster, flat against heaped", "metal": "Rh", "atoms": 6, "substrate": "bare MgO(100)", "series": ["Rh clusters on bare MgO(100), by the number of atoms", "Clusters of 6 atoms on bare MgO(100), by the metal", "Clusters of 6 Rh atoms, by the substrate"], "slab": "The slab was cut from the bulk crystal, with 3 planes, of which the lowest is held. Its back is bare and relaxed. Its cell has 96 atoms.", "method": "Plane-wave PAW DFT, with a dipole correction, a 2×2 k-mesh shifted off Γ and 0.03 eV of Gaussian smearing, from which the energies are extrapolated to none. r²SCAN+rVV10 (cutoff 570 eV) chose the structures. PBEsol (510 eV) and rev-vdW-DF2 (510 eV) relaxed those again wherever they give a value, with no wider search. All are on r²SCAN+rVV10's lattice. HSE06+D3(BJ) (510 eV) gives single points on r²SCAN+rVV10's structures. In the DFT code each final energy had a search for lower electronic states with collinear spins, which doesn't try every magnetic order. There is no spin–orbit, zero-point or thermal term, and no vibrations were calculated. The free atom is in each method's lowest state, which needn't be the real atom's.", "search": "The learned potentials PET-MAD-S v1.6.0 and PET-OMat-S v1.0.0 (with D3) and a third one relaxed 490 random, grown and altered starts, and any that split or came within 4.3 Å of its periodic image was dropped. r²SCAN+rVV10 at 450 eV on a 1×1 k-mesh shifted off Γ began to relax 22 of their low structures, and went on with 5, of which 2 had the full settings. A potential also chose some of the relaxations' steps, but every structure here ends on DFT's own forces (at most 0.06 eV/Å, or 0.08 in the other relaxed methods).", "definitions": "A cluster is heaped if an atom sits on top of others, or stands over 1.2 Å above one and clearly further from the slab, so an upright one counts. Any other is called flat, and can be tilted, puckered or even three-dimensional. Either may be a saddle. One under which a bond of the slab has parted counts apart, as reacted. Reactions, alloying and defects weren't searched for. But for their difference, the energies are of the lower of flat and heaped, and a positive binding is a gain.", "known_errors": "This method missed our own marks against measurements. In r²SCAN+rVV10, dimers' binding on metals had a median error of 47% (0.09 eV; always guessing the measured median gives 34%), too strong in 6 of 14, with the right sign in 10 of 11 changes over 0.1 eV. Lone atoms' binding, nearly all on metals, had a median error of 26% (0.53 eV; always guessing the measured median gives 15%), too strong in 21 of 26, with the right sign in 48 of 62 changes over 0.1 eV. Whether the flat cluster of six is the lower gave the observed wetting in 50 of 59 pairs, and wrongly said 'wets' in 9 and 'does not wet' in 0, while guessing that metals alone are wetted gets 50. No nitride, silica or passivated face was among these. A search of twice the effort from another seed, on 25 random pairs of this sort, ended over 0.1 eV lower for 8 of 129 structures and as much higher for 1 (by at most 1.2 eV, or 11% of that one's binding against free atoms). It found 6 forms that the first hadn't, and missed 3. With a denser mesh (and a metal one layer thicker) or a wider sheet, the binding per atom of 12 clusters of four against free atoms moved by at most 0.09 eV (2%). Heaped less flat moved by at most 0.11 eV (10% of its mean size), but for one case whose new search missed the lowest heap, by 2.0 eV.", "doubts": ["Some of these results are doubtful; see the notes after them."], "energies_eV": {"heaped less flat, for the whole cluster (positive if flat is lower)": {"r²SCAN+rVV10": -2.15, "PBEsol": -2.47, "rev-vdW-DF2": -2.36, "HSE06+D3(BJ)": -1.53}, "binding per atom, against lone adatoms": {"r²SCAN+rVV10": 2.08, "PBEsol": 2.4, "rev-vdW-DF2": 2.22, "HSE06+D3(BJ)": 1.58}, "binding of the last atom, against a lone adatom": {"r²SCAN+rVV10": 2.82, "PBEsol": 3.21, "rev-vdW-DF2": 3.03}, "energy per atom over the bulk metal": {"r²SCAN+rVV10": 2.19, "PBEsol": 2.3, "rev-vdW-DF2": 2.17}, "binding per atom, against free atoms": {"r²SCAN+rVV10": 3.6, "PBEsol": 4.38, "rev-vdW-DF2": 3.94, "HSE06+D3(BJ)": 3.05}, "binding against two clusters, of 4 and 2 atoms": {"r²SCAN+rVV10": 4.27, "PBEsol": 4.89, "rev-vdW-DF2": 4.48, "HSE06+D3(BJ)": 3.16}, "binding against two clusters, of 3 and 3 atoms": {"r²SCAN+rVV10": 4.68, "PBEsol": 5.11, "rev-vdW-DF2": 4.71}}, "agreement_on_the_sign": {"heaped less flat, for the whole cluster (positive if flat is lower)": "all 4 methods agree", "binding per atom, against lone adatoms": "all 4 methods agree"}, "structures_in_r²SCAN+rVV10": {"surface_cell_ang": [[11.87, 0.0], [0.0, 11.87]], "flat": {"shape": "planar", "raised_atoms": 0, "distances_between_neighbours_ang": [2.43, 2.43, 2.43, 2.45, 2.46, 2.46, 2.49], "each_atom's_nearest_in_the_slab_ang": ["O 2.29", "O 2.29", "O 2.16", "O 2.16", "O 2.33", "O 2.32"], "heights_over_the_clean_slab's_highest_atom_but_H_ang": [2.17, 2.17, 2.09, 2.09, 2.22, 2.21], "largest_move_of_a_slab_atom_but_H_ang": 0.1, "bader_charge_e": -0.81, "atoms'_Hirshfeld_moments_muB": [1.2, 1.2, -0.6, -0.6, 1.4, 1.4], "moment_of_the_cell_muB": 4.0, "highest_filled_and_lowest_empty_level_on_the_mesh_from_the_vacuum_eV": [-4.36, -3.95], "binding_within_the_cluster_lifted_off_and_frozen_eV": 14.64, "binding_of_that_frozen_cluster_to_the_slab_eV": 4.81, "distance_to_its_periodic_image_ang": 7.0, "atoms_from_its_middle_ang": ["Rh 0.01 1.22 0.01", "Rh 0.01 -1.22 0.01", "Rh -2.45 1.25 -0.06", "Rh -2.45 -1.24 -0.07", "Rh 2.44 -1.23 0.06", "Rh 2.44 1.22 0.05"], "nearest_slab_atoms_ang": ["O -2.91 -1.53 -2.16", "O -2.91 1.52 -2.16", "O 0.10 -1.53 -2.25", "O 0.10 1.51 -2.25", "O 3.10 1.51 -2.15", "O 3.10 -1.52 -2.15", "Mg -1.37 0.00 -2.20", "Mg 1.57 -0.01 -2.19", "Mg -1.38 3.02 -2.16", "Mg -1.38 -3.03 -2.16", "Mg 1.58 3.01 -2.16", "Mg 1.58 -3.02 -2.16", "Mg -4.40 -0.01 -2.14", "Mg 4.57 -0.01 -2.16", "Mg -4.38 3.00 -2.18", "Mg -4.38 -3.01 -2.18"]}, "heaped": {"shape": "three-dimensional", "raised_atoms": 2, "distances_between_neighbours_ang": [2.32, 2.42, 2.42, 2.42, 2.42, 2.44, 2.44, 2.46, 2.46], "each_atom's_nearest_in_the_slab_ang": ["O 2.20", "O 2.20", "O 2.20", "O 2.20", "Mg 4.42", "Mg 4.42"], "heights_over_the_clean_slab's_highest_atom_but_H_ang": [2.14, 2.14, 2.14, 2.14, 4.23, 4.23], "largest_move_of_a_slab_atom_but_H_ang": 0.08, "bader_charge_e": -0.57, "atoms'_Hirshfeld_moments_muB": [1.1, 1.1, 1.1, 1.1, 0.7, 0.7], "moment_of_the_cell_muB": 6.0, "highest_filled_and_lowest_empty_level_on_the_mesh_from_the_vacuum_eV": [-4.05, -3.49], "binding_within_the_cluster_lifted_off_and_frozen_eV": 16.7, "binding_of_that_frozen_cluster_to_the_slab_eV": 4.9, "distance_to_its_periodic_image_ang": 9.4, "atoms_from_its_middle_ang": ["Rh -1.22 1.23 -0.70", "Rh -1.22 -1.23 -0.70", "Rh 1.22 -1.23 -0.69", "Rh 1.22 1.23 -0.70", "Rh -1.16 0.00 1.39", "Rh 1.16 0.00 1.39"], "nearest_slab_atoms_ang": ["O -1.51 -1.54 -2.86", "O -1.51 1.54 -2.86", "O 1.51 -1.54 -2.86", "O 1.51 1.54 -2.86", "Mg 0.00 0.00 -2.88", "Mg -3.02 0.00 -2.82", "Mg 3.02 0.00 -2.82", "Mg 0.00 3.04 -2.84", "Mg 0.00 -3.04 -2.84", "Mg -3.00 3.00 -2.86", "Mg -2.99 -3.00 -2.86", "Mg 2.99 3.00 -2.86", "Mg 2.99 -3.00 -2.86"]}}, "states_in_HSE06+D3(BJ)": {"flat": {"moment_of_the_cell_muB": 2.0, "highest_filled_and_lowest_empty_level_on_the_mesh_from_the_vacuum_eV": [-4.52, -3.53]}, "heaped": {"moment_of_the_cell_muB": 6.0, "highest_filled_and_lowest_empty_level_on_the_mesh_from_the_vacuum_eV": [-4.34, -2.93]}, "clean slab": {"band_edges_from_the_vacuum_on_a_2x2_mesh_through_Gamma_eV": [-6.11, -1.22]}, "D3's_part_of_heaped_less_flat_which_can_jump_with_coordination_eV": 0.47}, "lone_adatom": {"binding_against_the_free_atom_eV": {"r²SCAN+rVV10": 1.52, "PBEsol": 1.97, "rev-vdW-DF2": 1.72, "HSE06+D3(BJ)": 1.47}, "in_r²SCAN+rVV10": {"each_atom's_nearest_in_the_slab_ang": ["O 2.04"], "heights_over_the_clean_slab's_highest_atom_but_H_ang": [2.03], "largest_move_of_a_slab_atom_but_H_ang": 0.06, "bader_charge_e": -0.23, "atoms'_Hirshfeld_moments_muB": [1.1], "moment_of_the_cell_muB": 1.0, "highest_filled_and_lowest_empty_level_on_the_mesh_from_the_vacuum_eV": [-4.04, -3.1]}}, "free_atom's_unpaired_electrons": {"r²SCAN+rVV10": 3.0, "PBEsol": 3.0, "rev-vdW-DF2": 3.0, "HSE06+D3(BJ)": 3.0}, "bulk_metal_cohesive_energy_eV": {"r²SCAN+rVV10": 5.79, "PBEsol": 6.67, "rev-vdW-DF2": 6.11}, "clean_slab_in_r²SCAN+rVV10": {"band_edges_from_the_vacuum_on_a_2x2_mesh_through_Gamma_eV": [-5.46, -1.36]}, "other_runs": "Those of the lone adatom, the clean slab and the other references are in this pair's record of two atoms, and each smaller cluster's in its own.", "notes_on_the_results": {"doubts": ["The program questioned the state or energy of the flat cluster in HSE06+D3(BJ) (unconfirmed_state), the heaped cluster in PBEsol (unconfirmed_state), the heaped cluster in rev-vdW-DF2 (unconfirmed_state) and the heaped cluster in HSE06+D3(BJ) (unconfirmed_state)."]}, "run_times": ["relaxations with a learned potential, and not DFT, 5 runs (102 atoms): 1 to 35 s each on one shared H100.", "search for a cluster's structures on the learned potential PET-MAD-S v1.6.0 (102 atoms): 710 s on 8 vCPUs (AMD EPYC).", "search for a cluster's structures on the learned potential PET-OMat-S v1.0.0 (102 atoms): 454 s on 8 vCPUs (AMD EPYC).", "r²SCAN+rVV10 points of a first look at a cluster, in the DFT code, 11 runs (102 atoms): 142 to 650 s each on 8 vCPUs (AMD EPYC, Intel Xeon).", "r²SCAN+rVV10 points of a first look at a cluster (first steps chosen on PET-MAD-S v1.6.0, corrected to them), in the DFT code, 5 runs (102 atoms): 224 to 446 s each on 8 vCPUs (AMD EPYC, Intel Xeon).", "r²SCAN+rVV10 points of a first look at a cluster (first steps chosen on PET-OMat-S v1.0.0, corrected to them), in the DFT code, 6 runs (102 atoms): 185 to 545 s each on 8 vCPUs (AMD EPYC, Intel Xeon).", "r²SCAN+rVV10 points that relax a cluster (first steps chosen on PET-MAD-S v1.6.0, corrected to them), in the DFT code, 3 runs (102 atoms): 382 to 1,057 s each on 8 vCPUs (AMD EPYC).", "r²SCAN+rVV10 points that relax a cluster (first steps chosen on PET-OMat-S v1.0.0, corrected to them), in the DFT code (102 atoms): 166 s on 8 vCPUs (AMD EPYC).", "r²SCAN+rVV10 points that relax a cluster, with the search for lower states (first steps chosen on PET-OMat-S v1.0.0, corrected to them), in the DFT code (102 atoms): 3,222 s on 16 vCPUs (AMD EPYC).", "r²SCAN+rVV10 points that relax a cluster, with the search for lower states, in the DFT code (102 atoms): 789 s on 16 vCPUs (AMD EPYC).", "PBEsol points that relax a cluster, with the search for lower states (first steps chosen on PET-OMat-S v1.0.0, corrected to them), in the DFT code (102 atoms): 419 s on 16 vCPUs (AMD EPYC).", "rev-vdW-DF2 points that relax a cluster, with the search for lower states (first steps chosen on PET-OMat-S v1.0.0, corrected to them), in the DFT code (102 atoms): 939 s on 16 vCPUs (Intel Xeon).", "HSE06+D3(BJ) single point of a cluster on its slab, with the search for lower states, in the DFT code, 2 runs (102 atoms): 220 to 373 s each on one H200.", "r²SCAN+rVV10 single points of a cluster lifted off its slab, with the search for lower states, in the DFT code, 2 runs (6 atoms): 384 to 519 s each on 8 vCPUs (AMD EPYC, Intel Xeon).", "PBEsol points that relax a cluster, with the search for lower states, in the DFT code (102 atoms): 1,434 s on 16 vCPUs (Intel Xeon).", "rev-vdW-DF2 points that relax a cluster, with the search for lower states, in the DFT code (102 atoms): 1,107 s on 16 vCPUs (Intel Xeon)."]}